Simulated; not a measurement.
{"material": "amorphous Si₈₄Al₁₁Ti₅ oxide", "family": "silicate, aluminate and oxynitride glasses", "design": {"Al": 11, "Mg": 0, "Sr": 0, "La": 0, "Y": 0, "Sc": 0, "Ta": 0, "Ti": 5, "nitrogen": 0}, "nominal_atomic_percent": {"Si": 28.52, "Al": 3.73, "Ti": 1.7, "O": 66.04}, "method": "One small cell of this glass, which a learned potential quenched from the melt. r²SCAN in the DFT code relaxed the atoms without spin, in a cell whose volume the potential had set, and HSE06 was run on the result. A gap lies between a cell's highest filled and lowest empty levels at Γ, so tail and defect states count. The formation energy is from the elements' crystals and O₂ and N₂ molecules, with no correction. The quench is many orders of magnitude faster than any real melt's, and the glass has no hydrogen or pores, so a deposited film may be denser or lighter. This composition may crystallise or unmix when it is really melted.", "check_against_measurements": "None of these values has been checked against measurements.", "atoms_in_the_cell": {"Al": 2, "O": 53, "Si": 23, "Ti": 2}, "shows_crystalline_order": false, "formation_energy_ev_per_atom": -2.952, "r2scan_gap_ev": 2.894, "hse06_gap_ev": 4.249, "relaxation": {"converged": true, "steps": 6, "energy_change_ev": -0.085, "largest_force_left_ev_per_angstrom": 0.038}, "structure_from_the_learned_potential": {"cubic_cell_side_angstrom": 10.637, "positions_angstrom": {"Al": [[5.24, 1.738, 4.739], [0.646, 2.603, 8.07]], "O": [[3.7, 3.258, 6.897], [6.301, 8.705, 5.124], [1.865, 6.9, 5.26], [4.059, 1.56, 8.885], [9.963, 1.498, 7.429], [7.845, 9.681, 2.872], [3.371, 4.21, 9.208], [10.177, 7.997, 9.467], [0.595, 0.617, 4.106], [7.349, 1.262, 7.87], [8.971, 9.806, 8.161], [3.37, 0.077, 0.249], [1.391, 2.073, 6.397], [8.136, 5.314, 0.317], [3.992, 8.352, 1.384], [1.883, 3.792, 1.086], [10.58, 5.7, 3.973], [8.122, 5.825, 2.866], [1.83, 8.698, 10.469], [0.804, 1.438, 1.628], [3.077, 6.106, 7.41], [0.765, 2.3, 9.762], [4.949, 7.572, 9.742], [8.889, 7.669, 4.617], [3.539, 2.222, 4.613], [4.426, 3.723, 2.046], [8.114, 3.642, 7.248], [5.101, 0.243, 5.698], [1.072, 4.274, 7.897], [8.791, 0.062, 5.735], [2.469, 5.476, 2.997], [8.083, 2.947, 9.769], [3.731, 8.493, 6.108], [5.738, 9.003, 7.582], [8.249, 5.133, 5.248], [9.219, 2.738, 5.005], [7.127, 3.276, 1.592], [8.761, 9.945, 0.164], [6.17, 6.822, 1.346], [8.704, 7.72, 1.328], [3.744, 5.82, 0.768], [1.567, 6.264, 9.535], [5.353, 1.83, 0.452], [10.289, 9.709, 2.245], [6.515, 2.896, 5.289], [2.132, 9.877, 2.315], [5.818, 3.419, 8.504], [1.831, 4.226, 5.142], [5.683, 1.601, 3.066], [1.616, 8.201, 7.747], [7.436, 8.174, 9.41], [9.833, 3.38, 1.013], [5.676, 10.17, 9.86]], "Si": [[5.636, 2.613, 1.846], [2.25, 5.192, 8.512], [2.82, 9.371, 0.939], [2.587, 7.454, 6.622], [4.246, 3.103, 8.401], [4.718, 7.089, 0.659], [2.654, 2.947, 5.7], [8.869, 9.291, 1.655], [4.634, 0.74, 10.175], [3.119, 4.656, 1.728], [1.537, 5.596, 4.328], [8.658, 0.491, 7.355], [8.304, 3.702, 0.551], [5.929, 8.733, 9.141], [5.133, 9.342, 6.117], [7.741, 6.419, 1.43], [9.009, 6.074, 4.188], [0.679, 2.749, 0.672], [7.307, 2.842, 8.375], [7.915, 3.59, 5.623], [8.864, 8.937, 9.506], [0.815, 0.135, 2.55], [1.143, 7.813, 9.289]], "Ti": [[10.384, 1.47, 5.432], [7.937, 9.205, 4.625]]}}, "structure_relaxed_by_dft": {"cubic_cell_side_angstrom": 10.637, "positions_angstrom": {"Al": [[5.233, 1.733, 4.73], [0.626, 2.613, 8.058]], "O": [[3.676, 3.208, 6.915], [6.348, 8.71, 5.148], [1.868, 6.92, 5.239], [4.073, 1.554, 8.908], [9.95, 1.492, 7.427], [7.782, 9.67, 2.866], [3.372, 4.21, 9.211], [10.194, 8.014, 9.469], [0.546, 0.641, 4.071], [7.346, 1.273, 7.892], [8.964, 9.806, 8.176], [3.385, 0.094, 0.287], [1.357, 2.081, 6.377], [8.132, 5.329, 0.31], [3.986, 8.348, 1.393], [1.891, 3.77, 1.074], [10.587, 5.687, 3.989], [8.139, 5.824, 2.853], [1.853, 8.716, 10.445], [0.777, 1.424, 1.586], [3.067, 6.088, 7.38], [0.745, 2.296, 9.746], [4.948, 7.572, 9.753], [8.9, 7.662, 4.606], [3.531, 2.227, 4.606], [4.424, 3.703, 2.046], [8.144, 3.654, 7.252], [5.117, 0.242, 5.705], [1.07, 4.276, 7.903], [8.765, 0.058, 5.763], [2.467, 5.451, 2.998], [8.083, 2.966, 9.77], [3.758, 8.475, 6.1], [5.744, 9.018, 7.598], [8.252, 5.124, 5.233], [9.237, 2.731, 5.01], [7.134, 3.302, 1.603], [8.765, 9.963, 0.167], [6.162, 6.817, 1.354], [8.683, 7.738, 1.303], [3.74, 5.815, 0.778], [1.581, 6.271, 9.514], [5.398, 1.833, 0.448], [10.241, 9.711, 2.271], [6.533, 2.873, 5.308], [2.097, 9.864, 2.304], [5.817, 3.436, 8.477], [1.862, 4.253, 5.17], [5.707, 1.598, 3.065], [1.634, 8.2, 7.732], [7.443, 8.17, 9.428], [9.833, 3.404, 1.0], [5.683, 10.159, 9.878]], "Si": [[5.652, 2.614, 1.849], [2.256, 5.187, 8.497], [2.824, 9.375, 0.941], [2.598, 7.444, 6.606], [4.243, 3.094, 8.412], [4.712, 7.089, 0.669], [2.648, 2.946, 5.697], [8.826, 9.306, 1.656], [4.654, 0.737, 10.197], [3.121, 4.635, 1.727], [1.549, 5.596, 4.334], [8.65, 0.488, 7.381], [8.301, 3.722, 0.551], [5.933, 8.726, 9.158], [5.148, 9.341, 6.125], [7.733, 6.43, 1.42], [9.02, 6.066, 4.177], [0.67, 2.755, 0.651], [7.308, 2.855, 8.373], [7.917, 3.594, 5.635], [8.868, 8.935, 9.526], [0.787, 0.136, 2.528], [1.165, 7.819, 9.278]], "Ti": [[10.357, 1.443, 5.438], [7.955, 9.193, 4.611]]}}, "run_times": ["a learned potential's quench at 7 K/ps in LAMMPS, 4 melts to a run, 4 runs (398 to 400 atoms): 2,956 to 3,188 s each on 4 vCPUs (AMD EPYC).", "a learned potential's quench of 6 small cells in LAMMPS (82 atoms): 174 s on 4 vCPUs (AMD EPYC).", "r²SCAN relaxation, 6 runs (80 to 82 atoms): 18 to 42 s each on 16 vCPUs (AMD EPYC, Intel Xeon).", "r²SCAN single point, 6 runs (80 to 82 atoms): 6 to 23 s each on 16 vCPUs (AMD EPYC, Intel Xeon).", "HSE06 single point, 6 runs (80 to 82 atoms): 18 to 24 s each on 16 vCPUs (AMD EPYC, Intel Xeon)."]}